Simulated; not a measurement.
{"series": "added O, on bare CoSi₂(111), ending in a Si–Co–Si trilayer", "what_changes": "the coverage", "about": "These values are gathered from the members' own records, and the series may have further members that aren't given here. A pair of members is compared in the methods that have both. The methods disagree on it if two put it in opposite orders, each by more than any stated margin, and it's otherwise too close to tell if one is within that margin. Signs are counted likewise. A percentage is null where the mean size is within the margin. Agreement between methods doesn't show that they're right.", "quantities": [{"quantity": "the mean energy of 1/2 O₂(g) → O(surface), in eV", "methods_and_checks": ["r²SCAN+rVV10, on the lowest structures that a search on learned potentials and DFT's relaxations found. A mean or a change counts from the starting surface. RPBE and rev-vdW-DF2 are single points on the r²SCAN+rVV10 structures and lattice, and of those only rev-vdW-DF2 has dispersion. The cell keeps the untreated lattice, so a modified layer can be strained. Energies have no zero-point, thermal or spin–orbit terms, and none is a barrier. These values haven't been checked against measurements."], "members": [{"member": "0.9 per nm², or 1/9 for each (1×1) cell of the unreconstructed face", "note": "The added atoms lie on the surface, and break none of its back bonds.", "r²SCAN+rVV10": -2.71, "RPBE": -2.2, "rev-vdW-DF2": -2.59}, {"member": "3.6 per nm², or 4/9 for each (1×1) cell of the unreconstructed face", "note": "Back bonds broken in the cell: 6. Added atoms that lie beneath a neighbour: 0. Atoms other than H, N, O, S and halogens that lie over 1.2 Å from the starting places that they best match: 1 Co (up to 2.4 Å) and 1 Si (up to 4.5 Å). New bonds among the surface's own atoms: 5 Co–Si.", "r²SCAN+rVV10": -3.69, "RPBE": -3.12, "rev-vdW-DF2": -3.49}, {"member": "8.2 per nm², or 1 for each (1×1) cell of the unreconstructed face", "note": "Back bonds broken in the cell: 15. Added atoms that lie beneath a neighbour: 1. Atoms other than H, N, O, S and halogens that lie over 1.2 Å from the starting places that they best match: 3 Co (up to 2.5 Å) and 3 Si (up to 4.6 Å). New bonds among the surface's own atoms: 9 Co–Si.", "r²SCAN+rVV10": -3.88, "RPBE": -3.22, "rev-vdW-DF2": -3.66}, {"member": "12.8 per nm², or 14/9 for each (1×1) cell of the unreconstructed face", "note": "Back bonds broken in the cell: 37. Added atoms that lie beneath a neighbour: 2. Atoms other than H, N, O, S and halogens that lie over 1.2 Å from the starting places that they best match: 7 Co (up to 5.8 Å) and 10 Si (up to 3.5 Å; 3 lifted by over 1.5 Å, and at most 2.1). With so many moved, another matching of the atoms could give far fewer broken and new bonds. New bonds among the surface's own atoms: 33 Co–Si, 3 Si–Si and 2 Co–Co. Its own record lists a doubt.", "r²SCAN+rVV10": -4.14, "RPBE": -3.47, "rev-vdW-DF2": -3.88}, {"member": "16.4 per nm², or 2 for each (1×1) cell of the unreconstructed face", "note": "Back bonds broken in the cell: 34. Added atoms that lie beneath a neighbour: 5. Atoms other than H, N, O, S and halogens that lie over 1.2 Å from the starting places that they best match: 7 Co (up to 5.8 Å) and 9 Si (up to 3.7 Å; 3 lifted by over 1.5 Å, and at most 2.6). With so many moved, another matching of the atoms could give far fewer broken and new bonds. New bonds among the surface's own atoms: 32 Co–Si, 2 Si–Si and 1 Co–Co. Its own record lists a doubt.", "r²SCAN+rVV10": -4.26, "RPBE": -3.58, "rev-vdW-DF2": -4.0}, {"member": "24.6 per nm², or 3 for each (1×1) cell of the unreconstructed face", "note": "Back bonds broken in the cell: 49. Added atoms that lie beneath a neighbour: 9. Atoms other than H, N, O, S and halogens that lie over 1.2 Å from the starting places that they best match: 7 Co (up to 5.9 Å) and 14 Si (up to 4.1 Å; 11 lifted by over 1.5 Å, and at most 3.6). With so many moved, another matching of the atoms could give far fewer broken and new bonds. New bonds among the surface's own atoms: 33 Co–Si, 2 Si–Si and 1 Co–Co. Its own record lists a doubt.", "r²SCAN+rVV10": -4.2, "RPBE": -3.56, "rev-vdW-DF2": -3.97}], "agreement": {"margin": 0.03, "all methods": {"on_each_member's_sign": {"agree": 6, "disagree": 0}, "on_each_pair's_order": {"agree": 14, "disagree": 0, "too_close_to_tell": 1}}, "RPBE against r²SCAN+rVV10": {"on_each_member's_sign": {"agree": 6, "disagree": 0}, "on_each_pair's_order": {"agree": 14, "disagree": 0, "too_close_to_tell": 1}, "mean_difference": 0.622, "mean_absolute_difference_as_percent_of_the_mean_size": 16.3, "mean_absolute_difference_in_changes_between_members_as_percent_of_their_mean_size": 12.3}, "rev-vdW-DF2 against r²SCAN+rVV10": {"on_each_member's_sign": {"agree": 6, "disagree": 0}, "on_each_pair's_order": {"agree": 14, "disagree": 0, "too_close_to_tell": 1}, "mean_difference": 0.215, "mean_absolute_difference_as_percent_of_the_mean_size": 5.6, "mean_absolute_difference_in_changes_between_members_as_percent_of_their_mean_size": 9.3}}}, {"quantity": "the change of the work function, in eV", "methods_and_checks": [{"for": ["0.9 per nm², or 1/9 for each (1×1) cell of the unreconstructed face"], "about": "r²SCAN+rVV10, on the lowest structures that a search on learned potentials and DFT's relaxations found. A mean or a change counts from the starting surface. RPBE and rev-vdW-DF2 are single points on the r²SCAN+rVV10 structures and lattice, and of those only rev-vdW-DF2 has dispersion. The cell keeps the untreated lattice, so a modified layer can be strained. Energies have no zero-point, thermal or spin–orbit terms, and none is a barrier. These values haven't been checked against measurements."}, {"for": ["3.6 per nm², or 4/9 for each (1×1) cell of the unreconstructed face", "8.2 per nm², or 1 for each (1×1) cell of the unreconstructed face", "12.8 per nm², or 14/9 for each (1×1) cell of the unreconstructed face", "16.4 per nm², or 2 for each (1×1) cell of the unreconstructed face", "24.6 per nm², or 3 for each (1×1) cell of the unreconstructed face"], "about": "r²SCAN+rVV10, on the lowest structures that a search on learned potentials and DFT's relaxations found. A mean or a change counts from the starting surface. RPBE and rev-vdW-DF2 are single points on the r²SCAN+rVV10 structures and lattice, and of those only rev-vdW-DF2 has dispersion. The cell keeps the untreated lattice, so a modified layer can be strained. Energies have no zero-point, thermal or spin–orbit terms, and none is a barrier. These values haven't been checked against measurements. A rebuilt layer's shift of levels depends on the structure that its search ended in, which all the methods share. In 76 such layers a second search moved it by a mean 22% (0.24 eV) in r²SCAN+rVV10, and by up to 2 eV, with a change of sign. It moved 78 plain overlayers' shifts by a mean 4%, and seven of those by 0.05 to 0.5 eV."}], "members": [{"member": "0.9 per nm², or 1/9 for each (1×1) cell of the unreconstructed face", "r²SCAN+rVV10": 0.15, "RPBE": 0.15, "rev-vdW-DF2": 0.16}, {"member": "3.6 per nm², or 4/9 for each (1×1) cell of the unreconstructed face", "r²SCAN+rVV10": 0.07, "RPBE": 0.09, "rev-vdW-DF2": 0.13}, {"member": "8.2 per nm², or 1 for each (1×1) cell of the unreconstructed face", "r²SCAN+rVV10": 0.09, "RPBE": 0.13, "rev-vdW-DF2": 0.19}, {"member": "12.8 per nm², or 14/9 for each (1×1) cell of the unreconstructed face", "note": "Its own record lists a doubt.", "r²SCAN+rVV10": -0.49, "RPBE": -0.45, "rev-vdW-DF2": -0.37}, {"member": "16.4 per nm², or 2 for each (1×1) cell of the unreconstructed face", "note": "Its own record lists a doubt.", "r²SCAN+rVV10": 0.07, "RPBE": 0.09, "rev-vdW-DF2": 0.16}, {"member": "24.6 per nm², or 3 for each (1×1) cell of the unreconstructed face", "note": "Its own record lists a doubt.", "r²SCAN+rVV10": -0.07, "RPBE": -0.05, "rev-vdW-DF2": 0.05}], "agreement": {"margin": 0.03, "all methods": {"on_each_member's_sign": {"agree": 5, "disagree": 1}, "on_each_pair's_order": {"agree": 9, "disagree": 0, "too_close_to_tell": 6}}, "RPBE against r²SCAN+rVV10": {"on_each_member's_sign": {"agree": 6, "disagree": 0}, "on_each_pair's_order": {"agree": 11, "disagree": 0, "too_close_to_tell": 4}, "mean_difference": 0.0233, "mean_absolute_difference_as_percent_of_the_mean_size": 14.9, "mean_absolute_difference_in_changes_between_members_as_percent_of_their_mean_size": 7.1}, "rev-vdW-DF2 against r²SCAN+rVV10": {"on_each_member's_sign": {"agree": 5, "disagree": 1}, "on_each_pair's_order": {"agree": 9, "disagree": 0, "too_close_to_tell": 6}, "mean_difference": 0.0833, "mean_absolute_difference_as_percent_of_the_mean_size": 53.2, "mean_absolute_difference_in_changes_between_members_as_percent_of_their_mean_size": 20.1}}}, {"quantity": "the energy to take off Co(g), in eV", "methods_and_checks": ["r²SCAN+rVV10. Each value is one local removal from the lowest structure that a search found, with ligands from within 5 Å. What stays behind was only relaxed, so a value is an upper bound, and can jump by several eV between members with the atom that was within reach and how well its hole heals. All the methods share those structures, so their agreement doesn't make such a jump a trend in etching. None has been checked against a measurement. RPBE and rev-vdW-DF2 are single points on the r²SCAN+rVV10 structures and lattice, and of those only rev-vdW-DF2 has dispersion. The cell keeps the untreated lattice, so a modified layer can be strained. Energies have no zero-point, thermal or spin–orbit terms, and none is a barrier."], "members": [{"member": "0.9 per nm², or 1/9 for each (1×1) cell of the unreconstructed face", "note": "Bonds cut: 7 Co–Si and 1 Co–O.", "r²SCAN+rVV10": 5.56, "RPBE": 4.7, "rev-vdW-DF2": 5.74}, {"member": "24.6 per nm², or 3 for each (1×1) cell of the unreconstructed face", "note": "Bonds cut: 4 Co–Si and 2 Co–O. Its own record lists a doubt.", "r²SCAN+rVV10": 4.65, "RPBE": 3.89, "rev-vdW-DF2": 4.9}], "agreement": {"margin": 0.03, "all methods": {"on_each_member's_sign": {"agree": 2, "disagree": 0}, "on_each_pair's_order": {"agree": 1, "disagree": 0}}, "RPBE against r²SCAN+rVV10": {"on_each_member's_sign": {"agree": 2, "disagree": 0}, "on_each_pair's_order": {"agree": 1, "disagree": 0}, "mean_difference": -0.81, "mean_absolute_difference_as_percent_of_the_mean_size": 15.9, "mean_absolute_difference_in_changes_between_members_as_percent_of_their_mean_size": 11.0}, "rev-vdW-DF2 against r²SCAN+rVV10": {"on_each_member's_sign": {"agree": 2, "disagree": 0}, "on_each_pair's_order": {"agree": 1, "disagree": 0}, "mean_difference": 0.215, "mean_absolute_difference_as_percent_of_the_mean_size": 4.2, "mean_absolute_difference_in_changes_between_members_as_percent_of_their_mean_size": 7.7}}}, {"quantity": "the energy to take off CoO(g), in eV", "methods_and_checks": ["r²SCAN+rVV10. Each value is one local removal from the lowest structure that a search found, with ligands from within 5 Å. What stays behind was only relaxed, so a value is an upper bound, and can jump by several eV between members with the atom that was within reach and how well its hole heals. All the methods share those structures, so their agreement doesn't make such a jump a trend in etching. None has been checked against a measurement. RPBE and rev-vdW-DF2 are single points on the r²SCAN+rVV10 structures and lattice, and of those only rev-vdW-DF2 has dispersion. The cell keeps the untreated lattice, so a modified layer can be strained. Energies have no zero-point, thermal or spin–orbit terms, and none is a barrier."], "members": [{"member": "0.9 per nm², or 1/9 for each (1×1) cell of the unreconstructed face", "note": "Bonds cut: 7 Co–Si, 1 Co–O and 1 Si–O. It had none of its 1 ligand, and took 1 from other atoms.", "r²SCAN+rVV10": 7.12, "RPBE": 6.14, "rev-vdW-DF2": 7.16}, {"member": "3.6 per nm², or 4/9 for each (1×1) cell of the unreconstructed face", "note": "Bonds cut: 7 Co–Si and 2 Si–O. It had none of its 1 ligand, and took 1 from other atoms.", "r²SCAN+rVV10": 8.38, "RPBE": 7.0, "rev-vdW-DF2": 8.12}, {"member": "8.2 per nm², or 1 for each (1×1) cell of the unreconstructed face", "note": "Bonds cut: 6 Co–Si and 2 Si–O. It had none of its 1 ligand, and took 1 from other atoms.", "r²SCAN+rVV10": 8.07, "RPBE": 6.89, "rev-vdW-DF2": 7.87}, {"member": "12.8 per nm², or 14/9 for each (1×1) cell of the unreconstructed face", "note": "Bonds cut: 7 Co–Si and 2 Si–O. It had none of its 1 ligand, and took 1 from other atoms. Its own record lists a doubt.", "r²SCAN+rVV10": 9.17, "RPBE": 7.44, "rev-vdW-DF2": 8.72}, {"member": "16.4 per nm², or 2 for each (1×1) cell of the unreconstructed face", "note": "Bonds cut: 7 Co–Si and 2 Si–O. It had none of its 1 ligand, and took 1 from other atoms. Its own record lists a doubt.", "r²SCAN+rVV10": 8.99, "RPBE": 7.56, "rev-vdW-DF2": 8.54}, {"member": "24.6 per nm², or 3 for each (1×1) cell of the unreconstructed face", "note": "Bonds cut: 6 Co–Si, 2 Si–O and 1 Co–O. It had none of its 1 ligand, and took 1 from other atoms. Its own record lists a doubt.", "r²SCAN+rVV10": 8.2, "RPBE": 6.96, "rev-vdW-DF2": 8.05}], "agreement": {"margin": 0.03, "all methods": {"on_each_member's_sign": {"agree": 6, "disagree": 0}, "on_each_pair's_order": {"agree": 14, "disagree": 1}}, "RPBE against r²SCAN+rVV10": {"on_each_member's_sign": {"agree": 6, "disagree": 0}, "on_each_pair's_order": {"agree": 14, "disagree": 1}, "mean_difference": -1.32, "mean_absolute_difference_as_percent_of_the_mean_size": 15.9, "mean_absolute_difference_in_changes_between_members_as_percent_of_their_mean_size": 35.2}, "rev-vdW-DF2 against r²SCAN+rVV10": {"on_each_member's_sign": {"agree": 6, "disagree": 0}, "on_each_pair's_order": {"agree": 15, "disagree": 0}, "mean_difference": -0.245, "mean_absolute_difference_as_percent_of_the_mean_size": 3.1, "mean_absolute_difference_in_changes_between_members_as_percent_of_their_mean_size": 25.9}}}, {"quantity": "the energy to take off SiO(g), in eV", "methods_and_checks": ["r²SCAN+rVV10. Each value is one local removal from the lowest structure that a search found, with ligands from within 5 Å. What stays behind was only relaxed, so a value is an upper bound, and can jump by several eV between members with the atom that was within reach and how well its hole heals. All the methods share those structures, so their agreement doesn't make such a jump a trend in etching. None has been checked against a measurement. RPBE and rev-vdW-DF2 are single points on the r²SCAN+rVV10 structures and lattice, and of those only rev-vdW-DF2 has dispersion. The cell keeps the untreated lattice, so a modified layer can be strained. Energies have no zero-point, thermal or spin–orbit terms, and none is a barrier."], "members": [{"member": "0.9 per nm², or 1/9 for each (1×1) cell of the unreconstructed face", "note": "Bonds cut: 3 Co–Si and 1 Co–O. It had 1 of its 1 ligand already.", "r²SCAN+rVV10": 3.61, "RPBE": 2.33, "rev-vdW-DF2": 3.06}, {"member": "3.6 per nm², or 4/9 for each (1×1) cell of the unreconstructed face", "note": "Bonds cut: 2 Co–Si and 1 Si–O. It had 1 of its 1 ligand already.", "r²SCAN+rVV10": 4.61, "RPBE": 3.41, "rev-vdW-DF2": 4.18}, {"member": "8.2 per nm², or 1 for each (1×1) cell of the unreconstructed face", "note": "Bonds cut: 3 Co–Si, 1 Si–Si and 1 Si–O. It had 1 of its 1 ligand already.", "r²SCAN+rVV10": 3.88, "RPBE": 2.44, "rev-vdW-DF2": 3.13}, {"member": "12.8 per nm², or 14/9 for each (1×1) cell of the unreconstructed face", "note": "Bonds cut: 2 Co–Si, 3 Si–Si and 2 Si–O. It had none of its 1 ligand, and took 1 from other atoms. With the rest in its lowest known form it would be 4.99 eV in r²SCAN+rVV10. Its own record lists a doubt.", "r²SCAN+rVV10": 5.1, "RPBE": 3.33, "rev-vdW-DF2": 3.95}, {"member": "16.4 per nm², or 2 for each (1×1) cell of the unreconstructed face", "note": "Bonds cut: 2 Co–Si and 2 Si–O. It had 1 of its 1 ligand already. Its own record lists a doubt.", "r²SCAN+rVV10": 5.55, "RPBE": 3.86, "rev-vdW-DF2": 4.6}, {"member": "24.6 per nm², or 3 for each (1×1) cell of the unreconstructed face", "note": "Bonds cut: 1 Si–Si and 4 Si–O. It had 1 of its 1 ligand already. With the rest in its lowest known form it would be 6.39 eV in r²SCAN+rVV10. Its own record lists a doubt.", "r²SCAN+rVV10": 8.68, "RPBE": 7.52, "rev-vdW-DF2": 7.75}], "agreement": {"margin": 0.03, "all methods": {"on_each_member's_sign": {"agree": 6, "disagree": 0}, "on_each_pair's_order": {"agree": 14, "disagree": 1}}, "RPBE against r²SCAN+rVV10": {"on_each_member's_sign": {"agree": 6, "disagree": 0}, "on_each_pair's_order": {"agree": 14, "disagree": 1}, "mean_difference": -1.42, "mean_absolute_difference_as_percent_of_the_mean_size": 27.2, "mean_absolute_difference_in_changes_between_members_as_percent_of_their_mean_size": 15.2}, "rev-vdW-DF2 against r²SCAN+rVV10": {"on_each_member's_sign": {"agree": 6, "disagree": 0}, "on_each_pair's_order": {"agree": 14, "disagree": 1}, "mean_difference": -0.793, "mean_absolute_difference_as_percent_of_the_mean_size": 15.1, "mean_absolute_difference_in_changes_between_members_as_percent_of_their_mean_size": 16.1}}}]}